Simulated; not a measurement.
{"property": "segregation of a dopant, solute or vacancy to a planar fault", "host": "Ir", "host_structure": "fcc", "fault": "top of the slip by 1/6[1 1 -2] on (1 1 1)", "guest": "Zn on a site of Ir", "series": ["Guests on sites of Ir at the top of the slip by 1/6[1 1 -2] on (1 1 1) in fcc Ir"], "definition": "A segregation energy is that of the cell with the guest at a site, less that with it at the reference, 10.0 Å from the fault's middle. A negative one means that the fault binds the guest. The crystal has slipped by 0.58 of the vector, where its energy is highest, so a negative one lowers the barrier to slip.", "method": "r²SCAN, with plane waves and PAW, in a fixed periodic cell of 120 sites, in which the faults lie 22 Å apart and the guest 9.4 Å from its images. The learned potential PET-MAD, which knows no charge, relaxed 15 starts, with the guest or its neighbours pushed off each site. r²SCAN relaxed every atom, from each ideal site, keeping each start's symmetry, with each atomic plane's centre held sideways. The plane waves faded out smoothly about a cutoff of 570 eV, with Gaussian smearing of 0.2 eV, and energies are taken to zero width. It was relaxed on 4×4×1 k-points, and its energy is on 7×7×2. The DFT code's search for lower electronic states ran on each final structure, on the coarser mesh, and included magnetic ones. PBEsol and RPBE repeated the main sites as single points on r²SCAN's structures, at 330 and 330 eV. The structures were scaled by 0.996 for PBEsol and 1.011 for RPBE, which brings the pure host to that functional's own volume. There is no spin–orbit coupling, and no vibration or temperature. Neighbours are listed out to 3.32 Å, or to 1.22 times the nearest one's distance if that is more.", "known_errors": "These segregation energies haven't been checked against measurements. Wider or longer cells, or denser k-meshes, moved the energies of ten substitutional solutes in nonmagnetic elemental metals by 0.005 eV (5%) on average, and at most by 0.02. Larger cells weren't tried in compounds. A search with three times the starts and no symmetry changed one of 13 cases drawn at random, none of them an interstitial, by over 0.01 eV. That was Ni in TiN, by 0.06, which can leave its site in several directions. A metal's expansion is an estimate, corrected by the finer mesh's stress and a guessed stiffness, and can differ by 0.05 Å from its relaxed structure's.", "segregation_energy_on_the_site_nearest_the_fault's_middle_eV": {"r2SCAN": -0.169, "PBEsol": -0.185, "RPBE": -0.172}, "agreement": "The methods agree on the sign. They span 0.016, or 9% of their mean size.", "sites": [{"height_ang": -1.16, "segregation_energy_eV": {"r2SCAN": -0.169, "PBEsol": -0.185, "RPBE": -0.172}, "r2SCAN": {"without_the_guest": {"neighbours_ang": "2 Ir at 2.695, 3 Ir at 2.707, 6 Ir at 2.719, 1 Ir at 3.220", "bader_charge_e": -0.02}, "neighbours_ang": "2 Ir at 2.675, 2 Ir at 2.702, 3 Ir at 2.725, 1 Ir at 2.728, 2 Ir at 2.740, 1 Ir at 2.767, 1 Ir at 3.178", "move_off_the_site_ang": 0.04, "bader_charge_e": 0.68, "segregation_on_the_coarser_mesh_eV": -0.144}}, {"height_ang": -3.37, "segregation_energy_eV": {"r2SCAN": -0.041, "PBEsol": -0.021, "RPBE": -0.022}, "r2SCAN": {"without_the_guest": {"neighbours_ang": "3 Ir at 2.707, 9 Ir at 2.718", "bader_charge_e": 0.02}, "neighbours_ang": "4 Ir at 2.706, 2 Ir at 2.713, 3 Ir at 2.721, 3 Ir at 2.725", "move_off_the_site_ang": 0.01, "bader_charge_e": 0.71, "segregation_on_the_coarser_mesh_eV": -0.039}}, {"height_ang": -5.58, "segregation_energy_eV": {"r2SCAN": 0.059}, "r2SCAN": {"without_the_guest": {"neighbours_ang": "12 Ir at 2.718", "bader_charge_e": 0.0}, "neighbours_ang": "4 Ir at 2.715, 2 Ir at 2.718, 6 Ir at 2.725", "move_off_the_site_ang": 0.0, "bader_charge_e": 0.7, "segregation_on_the_coarser_mesh_eV": 0.061}}, {"height_ang": -7.8, "segregation_energy_eV": {"r2SCAN": 0.015}, "r2SCAN": {"without_the_guest": {"neighbours_ang": "12 Ir at 2.719", "bader_charge_e": 0.0}, "neighbours_ang": "6 Ir at 2.717, 6 Ir at 2.726", "move_off_the_site_ang": 0.0, "bader_charge_e": 0.7, "segregation_on_the_coarser_mesh_eV": 0.014}}, {"height_ang": -10.02, "role": "the reference", "stands_at_eV": 0.0, "r2SCAN": {"without_the_guest": {"neighbours_ang": "12 Ir at 2.719", "bader_charge_e": 0.0}, "neighbours_ang": "6 Ir at 2.716, 6 Ir at 2.725", "move_off_the_site_ang": 0.0, "bader_charge_e": 0.7}}], "change_in_the_fault's_energy_for_each_percent_of_those_sites_mJ_per_m2": {"about": "It's an estimate for dilute guests spread at random, with no segregation. One part sums the energies on the 6 atomic planes of Ir nearest the fault, and is uncertain by about 2.3, from the reference alone. The other is from the fault's own stress, as each per cent changes the lattice by −0.015%, taken as alike along all axes.", "r2SCAN": -7.6, "its_parts": {"from_the_sites": -7.6, "from_the_lattice": 0.0}}, "relaxation_volume_at_the_reference_from_the_cell's_pressure_r2SCAN_ang3": -0.6, "clean_fault_r2SCAN": {"energy_mJ_per_m2": 730, "expansion_along_the_normal_ang": 0.07, "volume_for_each_site_ang3": 14.26}, "perfect_crystal_r2SCAN": {"space_group": "Fm-3m (225)", "unstrained_cell_to_which_the_indices_refer": {"a_ang": 3.845, "b_ang": 3.845, "c_ang": 3.845, "alpha": 90.0, "beta": 90.0, "gamma": 90.0}, "bulk_modulus_at_fixed_shape_and_sites_GPa": 377}, "structures_r2SCAN": {"about": "The atoms are those nearest the guest, in Å from it, with z along the fault's normal.", "cell_ang": [[8.157, -4.709, 0.0], [0.0, 9.419, 0.0], [-0.571, 1.24, 22.269]], "at_a_height_of_-1.16_ang": ["Zn 0.000 0.000 0.000", "Ir -0.586 1.250 2.290", "Ir 0.789 -1.135 2.291", "Ir 1.343 2.344 -0.030", "Ir 2.703 -0.010 -0.030", "Ir -1.364 -2.357 -0.046", "Ir -2.725 -0.004 -0.048", "Ir 1.342 -0.791 -2.239", "Ir -0.015 1.558 -2.239", "Ir -1.396 2.356 -0.048", "Ir 1.343 -2.388 -0.048", "Ir -1.376 -0.795 -2.265", "Ir -1.936 -1.118 2.260", "Ir 2.122 1.224 2.278", "Ir 2.692 1.554 -2.231", "Ir -2.723 1.558 -2.237", "Ir -0.012 -3.138 -2.236", "Ir -3.304 1.233 2.276", "Ir -0.585 -3.478 2.276", "Ir 0.775 3.586 2.281", "Ir 3.492 -1.122 2.282", "Ir -0.585 -0.338 4.469", "Ir -1.946 3.581 2.281", "Ir 2.130 -3.478 2.280", "Ir 4.067 2.347 -0.038", "Ir -0.017 4.695 -0.042", "Ir 4.058 -2.365 -0.041", "Ir 4.063 -0.796 -2.242", "Ir -1.369 3.917 -2.245", "Ir 2.707 -3.146 -2.246"], "at_the_reference": ["Zn 0.000 0.000 0.000", "Ir 1.357 2.351 -0.001", "Ir -1.358 -2.351 0.000", "Ir 2.716 0.000 -0.001", "Ir 1.358 -2.353 0.001", "Ir -2.717 0.000 0.000", "Ir -1.359 2.353 -0.001", "Ir 1.360 -0.784 -2.227", "Ir -0.001 -1.572 2.226", "Ir -1.361 0.785 2.227", "Ir 0.000 1.572 -2.226", "Ir 1.362 0.787 2.226", "Ir -1.361 -0.787 -2.227", "Ir 2.709 -1.565 2.211", "Ir -2.710 1.564 -2.211", "Ir -0.001 3.130 2.210", "Ir 2.710 1.565 -2.211", "Ir -2.711 -1.565 2.210", "Ir 0.000 -3.130 -2.211", "Ir 2.722 3.137 2.217", "Ir 4.077 -0.789 -2.218", "Ir -4.078 0.790 2.216", "Ir 1.358 0.784 -4.440", "Ir -4.078 -2.355 0.000", "Ir -2.722 -3.137 -2.219", "Ir -1.357 3.926 -2.218", "Ir 0.000 -1.568 -4.440", "Ir 0.000 -4.709 -0.001", "Ir 1.356 -3.927 2.217", "Ir 2.722 -3.138 -2.218"]}, "run_times": ["r²SCAN relaxation of the perfect crystal, in the DFT code (1 atoms): 14 s on 8 vCPUs (AMD EPYC).", "r²SCAN single points of the perfect crystal, in the DFT code (10 atoms): 239 s on 8 vCPUs (AMD EPYC).", "r²SCAN relaxations and single points along a slip, in the DFT code, 2 runs (10 atoms): 245 to 1,993 s each on 16 vCPUs (AMD EPYC).", "a search of a guest's sites and forms on the learned potential PET-MAD (120 atoms): 39 s on 16 vCPUs (Intel Xeon).", "r²SCAN runs of the wide cell without a guest, in the DFT code, 2 runs (120 atoms): 218 to 1,418 s each on 16 vCPUs (AMD EPYC).", "r²SCAN relaxation and single point of a guest at one site, in the DFT code, 5 runs (120 atoms): 1,715 to 4,758 s each on 32 vCPUs (Intel Xeon).", "PBEsol search for the perfect crystal's volume, in the DFT code (1 atoms): 5 s on 8 vCPUs (AMD EPYC).", "PBEsol single points on r²SCAN's structures, in the DFT code, 3 runs (120 atoms): 555 to 883 s each on 16 vCPUs (AMD EPYC, Intel Xeon).", "RPBE search for the perfect crystal's volume, in the DFT code (1 atoms): 4 s on 8 vCPUs (AMD EPYC).", "RPBE single points on r²SCAN's structures, in the DFT code, 3 runs (120 atoms): 597 to 901 s each on 16 vCPUs (AMD EPYC, Intel Xeon)."]}